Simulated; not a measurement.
{"material": "Immm Sr₂PdO₃(001) on P4₂/mbc SeO₂(100)", "family": "junctions of semiconductors and insulators", "design": {"substrate": "SeO2", "film": "Sr2PdO3", "fit": 1}, "method": "One abrupt interface between two stoichiometric slabs in vacuum, at 0 K, with the film strained to the substrate. Indices are on the axes of each space group's standard setting. Each crystal was relaxed beforehand in r²SCAN+rVV10 in VASP. The learned potential PET-MAD ranked its faces and endings, and with D3 chose the arrangement, and but for magnetic metals and some other magnets set the film's thinning and inner displacements and each slab's far face, which DFT holds as they are. r²SCAN+rVV10 in our DFT code (PAW, 480 eV, dipole correction) relaxed up to 6 Å on each side of the interface, and the same atoms of each slab alone, for up to three pairs of endings. The values are those of the pair with the highest work of separation less the cost of its two cuts, which is the potential's less what the bare slabs gain in DFT. Band edges are those of the unstrained bulk crystals in HSE06, plus any spin–orbit shift from r²SCAN in VASP, lined up by the atoms' potentials in each slab's middle, and followed to the interface along any field there.", "check_against_measurements": {"summary": "The valence offsets were compared with published measurements on 103 pairs, whatever face was measured, and the conduction offsets on 40, many of them derived from measured gaps. They were 0.91 and 0.93 eV off (root mean square). Half of the valence offsets were within 0.38 eV, but 19 missed by over 1 eV, and the worst by 3.9 eV. Sorted afterwards, those with a face that is said to be made neutral by a partly filled plane, or with a warning of a field, did no better than predicting no change, and those with a gap of over 6 eV were about 1.2 eV off. The work and the dipole are unchecked. About a fifth of the library was added after this comparison: most of its magnets, ordered alloys and semimetals, every crystal of over 24 atoms, and those with Pr, Nd or a noble gas.", "properties": {"valence offset": {"bar": "missed, with a mean error in a change of 0.92 eV, against a bar of 0.35 and 1.76 for predicting no change", "least_change_taken_as_resolved": "0.95 eV"}, "conduction offset": {"bar": "missed, with a mean error in a change of 0.70 eV, against a bar of 0.35 and 1.42 for predicting no change", "least_change_taken_as_resolved": "0.95 eV"}}}, "known_limit": "Our DFT code often warns that a k-mesh, which is shifted off Γ, lacks the crystal's symmetry. For 107 bulk crystals with that warning, the HSE06 gaps were within 0.1 eV of VASP's. Its effect on the slabs is untested.", "warnings": ["Nothing tests how far the two crystals would react in time, or whether this interface could be grown. Other faces, endings or oxygen contents can give very different values."], "caution": "Some of these results are doubtful; see the notes after them.", "substrate": {"formula": "SeO2", "space_group": "P4_2/mbc", "lattice_lengths_A": [8.244, 8.244, 5.059], "face": "(100)", "cells_in_the_ending": 1, "outer_planes_before_relaxing": "O, SeO₂ at 1.6 Å, SeO at 2.1 Å, SeO at 3.1 Å", "on_the_relaxed_bare_face": "each element's outermost atom lies at a depth of 0.0 Å for O and 1.6 Å for Se", "hse06_gap_eV": 5.02, "r2scan_rvv10_gap_without_spin_orbit_coupling_eV": 4.0, "spin_orbit_coupling_included": true, "bare_ionisation_energy_eV": 9.14, "bare_electron_affinity_eV": 4.12}, "film": {"formula": "Sr2PdO3", "space_group": "Immm", "lattice_lengths_A": [3.518, 3.992, 12.779], "face": "(001)", "cells_in_the_ending": 1, "outer_planes_before_relaxing": "SrO, PdO at 2.0 Å", "on_the_relaxed_bare_face": "each element's outermost atom lies at a depth of 0.0 Å for O, 0.2 Å for Sr and 2.0 Å for Pd", "note": "The lattice lengths are the unstrained crystal's, and the bare levels the strained film's.", "hse06_gap_eV": 2.03, "r2scan_rvv10_gap_without_spin_orbit_coupling_eV": 0.57, "spin_orbit_coupling_included": true, "bare_ionisation_energy_eV": 3.8, "bare_electron_affinity_eV": 1.77}, "fit": "6 cells of Sr₂PdO₃(001) on 2 of SeO₂(100), with [010] along [010], in 83.4 Å² and 264 atoms; the film is strained by +3.2% and −4.1% in the plane and +0.4% along its normal", "values": {"valence_offset_eV": 1.74, "conduction_offset_eV": -1.25, "work_of_separation_J_per_m2": 0.57, "shortest_distance_across_A": 2.57, "interface_dipole_eV": -3.6, "alignment": "straddling (type I), with the lower conduction edge in Sr₂PdO₃ and the higher valence edge in Sr₂PdO₃"}, "standard_errors": {}, "definitions": {"valence_offset_eV": "The film's valence edge less the substrate's.", "conduction_offset_eV": "The film's conduction edge less the substrate's.", "work_of_separation_J_per_m2": "The energy to part the interface into two relaxed slabs, with the film still strained.", "shortest_distance_across_A": "The shortest distance between an atom of the substrate and one of the film.", "interface_dipole_eV": "How far joining raises the film's levels against the substrate's, from where a common vacuum level puts them."}, "search": ["the learned potential PET-MAD, with D3's dispersion, relaxed 32 placings, and has a work of separation of 0.74 J/m² for this one", "SeO₂ ends, before relaxing and in one cell of its face, in O, SeO₂ at 1.6 Å, SeO at 2.1 Å, SeO at 3.1 Å", "Sr₂PdO₃ ends, before relaxing and in one cell of its face, in SrO, PdO at 2.0 Å"], "other_endings": [], "bonding": "shortest distance across 2.57 Å (Sr–O, the film's atom first); contacts within 1.17 times their covalent radii and 0.7 Å of both atoms' shortest: Sr–O 12.0 per nm² at 2.57–2.97 Å", "structure": {"cell_A": [[0.0, 8.244, 0.0], [-10.118, 0.0, 0.0], [0.0, 0.0, 60.48]], "symbols": "O Se O O O Se Se O O O Se O O Se O O O Se Se O O O Se O O Se O O O Se Se O O O Se O O Se O O O Se Se O O O Se O O Se O O O Se Se O O O Se O O Se O O O Se Se O O O Se O O Se O O O Se Se O O O Se O O Se O O O Se Se O O O Se O O Se O O O Se Se O O O Se O O Se O O O Se Se O O O Se O O Sr Pd O Sr O O Sr Pd O Sr O O Sr Pd O Sr O O Sr Pd O Sr O O Sr Pd O Sr O O Sr Pd O Sr O O Sr Pd O Sr O O Sr Pd O Sr O O Sr Pd O Sr O O Sr Pd O Sr O O Sr Pd O Sr O O Sr Pd O Sr O O Sr Pd O Sr O O Sr Pd O Sr O O Sr Pd O Sr O O Sr Pd O Sr O O Sr Pd O Sr O O Sr Pd O Sr O O Sr Pd O Sr O O Sr Pd O Sr O O Sr Pd O Sr O O Sr Pd O Sr O O Sr Pd O Sr O O Sr Pd O Sr O", "substrate_atoms": 120, "positions_from_the_learned_potential_A": [[-5.07, 2.52, 6.83], [-5.07, 2.3, 8.4], [-3.81, 0.96, 8.59], [-1.26, 0.95, 8.6], [-2.52, 3.68, 8.76], [-2.53, 5.26, 9.12], [-2.54, 1.07, 9.82], [-2.55, 7.72, 10.28], [-1.25, 5.26, 10.37], [-3.85, 5.24, 10.33], [-5.07, 6.59, 10.51], [-5.06, 1.47, 11.17], [-5.05, 6.76, 12.12], [-5.06, 1.72, 12.78], [-3.79, 3.01, 12.84], [-1.27, 3.02, 12.84], [-2.53, 0.5, 13.12], [-2.53, 7.13, 13.41], [-2.53, 3.01, 14.13], [-2.53, 4.62, 14.41], [-1.26, 7.11, 14.7], [-3.79, 7.11, 14.7], [-5.06, 5.82, 14.71], [-5.06, 2.7, 15.33], [-5.06, 5.54, 16.33], [-5.06, 2.42, 16.94], [-3.79, 1.13, 16.96], [-1.26, 1.13, 16.96], [-2.53, 3.62, 17.25], [-2.53, 5.24, 17.53], [-2.53, 1.11, 18.25], [-2.53, 7.74, 18.53], [-1.26, 5.25, 18.82], [-3.79, 5.25, 18.82], [-5.06, 6.54, 18.84], [-5.06, 1.42, 19.45], [-5.06, 6.83, 20.45], [-5.06, 1.7, 21.06], [-3.79, 2.99, 21.08], [-1.26, 2.99, 21.08], [-2.53, 0.5, 21.37], [-2.53, 7.13, 21.65], [-2.53, 3.01, 22.37], [-2.53, 4.6, 22.72], [-1.26, 7.1, 22.96], [-3.79, 7.11, 22.98], [-5.07, 5.86, 22.97], [-5.26, 2.7, 23.74], [-5.06, 5.54, 24.59], [-5.09, 2.69, 25.34], [-3.83, 1.36, 25.36], [-1.21, 1.3, 25.48], [-2.52, 3.73, 25.65], [-2.54, 5.35, 25.8], [-2.57, 1.25, 26.61], [-2.62, 7.87, 26.75], [-1.23, 5.5, 27.04], [-3.81, 5.46, 27.11], [-4.96, 6.85, 26.93], [-4.87, 7.55, 28.39], [-0.02, 2.52, 6.83], [-0.01, 2.3, 8.4], [-8.87, 0.96, 8.59], [-6.32, 0.95, 8.6], [-7.58, 3.68, 8.76], [-7.59, 5.26, 9.12], [-7.6, 1.07, 9.82], [-7.61, 7.72, 10.28], [-6.31, 5.26, 10.37], [-8.91, 5.24, 10.33], [-0.01, 6.59, 10.51], [-0.0, 1.47, 11.17], [-10.11, 6.76, 12.12], [-0.0, 1.72, 12.78], [-8.85, 3.01, 12.84], [-6.33, 3.02, 12.84], [-7.59, 0.5, 13.12], [-7.59, 7.13, 13.41], [-7.59, 3.01, 14.13], [-7.59, 4.62, 14.41], [-6.32, 7.11, 14.7], [-8.85, 7.11, 14.7], [0.0, 5.82, 14.71], [0.0, 2.7, 15.33], [0.0, 5.54, 16.33], [0.0, 2.42, 16.94], [-8.85, 1.13, 16.96], [-6.32, 1.13, 16.96], [-7.59, 3.62, 17.25], [-7.59, 5.24, 17.53], [-7.59, 1.11, 18.25], [-7.59, 7.74, 18.53], [-6.32, 5.25, 18.82], [-8.85, 5.25, 18.82], [0.0, 6.54, 18.84], [0.0, 1.42, 19.45], [0.0, 6.83, 20.45], [0.0, 1.7, 21.06], [-8.85, 2.99, 21.08], [-6.32, 2.99, 21.08], [-7.59, 0.5, 21.37], [-7.59, 7.13, 21.65], [-7.59, 3.01, 22.37], [-7.59, 4.61, 22.7], [-6.33, 7.13, 22.98], [-8.85, 7.11, 22.97], [-10.11, 5.83, 22.92], [-9.93, 2.62, 23.79], [-10.11, 5.47, 24.53], [-10.07, 2.64, 25.38], [-8.86, 1.33, 25.88], [-6.27, 1.36, 25.85], [-7.58, 3.9, 25.73], [-7.56, 5.53, 25.89], [-7.55, 1.55, 27.09], [-7.51, 0.05, 27.67], [-6.33, 5.67, 27.22], [-8.86, 5.72, 27.12], [-0.09, 6.89, 26.74], [-0.2, 7.71, 28.12], [-3.31, 7.86, 53.65], [-5.0, 5.8, 53.52], [-3.31, 7.86, 51.62], [-3.32, 1.68, 51.68], [-1.63, 1.68, 49.74], [-3.31, 7.86, 49.58], [-1.63, 1.68, 47.28], [-3.31, 7.86, 47.13], [-1.62, 1.68, 45.23], [-1.63, 7.86, 45.23], [-3.31, 7.86, 43.33], [-1.62, 1.68, 43.18], [-3.31, 7.86, 40.86], [-5.0, 5.8, 40.71], [-3.31, 7.86, 38.81], [-3.31, 1.68, 38.81], [-1.63, 1.68, 36.92], [-3.31, 7.86, 36.77], [-1.63, 5.81, 34.48], [-3.31, 7.86, 34.27], [-1.65, 5.8, 32.44], [-1.58, 7.87, 32.38], [-3.28, 7.81, 30.37], [-5.01, 5.69, 30.49], [-3.31, 3.74, 53.65], [-5.0, 1.68, 53.52], [-3.31, 3.74, 51.62], [-3.32, 5.8, 51.68], [-1.63, 5.8, 49.74], [-3.31, 3.74, 49.58], [-1.63, 5.8, 47.28], [-3.31, 3.74, 47.13], [-1.62, 5.8, 45.23], [-1.63, 3.74, 45.23], [-3.31, 3.74, 43.33], [-1.62, 5.8, 43.18], [-3.31, 3.74, 40.86], [-5.0, 1.68, 40.71], [-3.31, 3.74, 38.81], [-3.31, 5.8, 38.81], [-1.63, 5.8, 36.92], [-3.31, 3.74, 36.77], [-1.63, 1.68, 34.47], [-3.32, 3.74, 34.3], [-1.66, 1.68, 32.41], [-1.62, 3.74, 32.38], [-3.33, 3.74, 30.47], [-5.02, 1.76, 30.4], [-6.69, 7.86, 53.65], [-8.38, 5.8, 53.52], [-6.69, 7.86, 51.62], [-6.69, 1.68, 51.68], [-5.01, 1.68, 49.74], [-6.69, 7.86, 49.58], [-5.0, 1.68, 47.28], [-6.68, 7.86, 47.13], [-5.0, 1.68, 45.23], [-5.0, 7.86, 45.23], [-6.68, 7.86, 43.33], [-5.0, 1.68, 43.18], [-6.68, 7.86, 40.86], [-8.37, 5.8, 40.71], [-6.68, 7.86, 38.81], [-6.69, 1.68, 38.81], [-5.0, 1.68, 36.92], [-6.68, 7.86, 36.77], [-5.0, 5.83, 34.49], [-6.66, 7.87, 34.27], [-5.01, 5.79, 32.44], [-4.94, 7.85, 32.26], [-6.66, 7.82, 30.28], [-8.37, 5.78, 30.45], [-6.69, 3.74, 53.65], [-8.38, 1.68, 53.52], [-6.69, 3.74, 51.62], [-6.69, 5.8, 51.68], [-5.01, 5.8, 49.74], [-6.69, 3.74, 49.58], [-5.0, 5.8, 47.28], [-6.68, 3.74, 47.13], [-5.0, 5.8, 45.23], [-5.0, 3.74, 45.23], [-6.68, 3.74, 43.33], [-5.0, 5.8, 43.18], [-6.68, 3.74, 40.86], [-8.37, 1.68, 40.71], [-6.68, 3.74, 38.81], [-6.69, 5.8, 38.81], [-5.0, 5.8, 36.92], [-6.68, 3.74, 36.77], [-5.0, 1.64, 34.46], [-6.69, 3.74, 34.3], [-5.01, 1.67, 32.4], [-5.0, 3.73, 32.43], [-6.7, 3.77, 30.49], [-8.38, 1.75, 30.41], [-10.06, 7.86, 53.65], [-1.63, 5.8, 53.52], [-10.06, 7.86, 51.62], [-10.06, 1.68, 51.68], [-8.38, 1.68, 49.74], [-10.06, 7.86, 49.58], [-8.37, 1.68, 47.28], [-10.06, 7.86, 47.13], [-8.37, 1.68, 45.23], [-8.37, 7.86, 45.23], [-10.06, 7.86, 43.33], [-8.37, 1.68, 43.18], [-10.06, 7.86, 40.86], [-1.63, 5.8, 40.71], [-10.06, 7.86, 38.81], [-10.06, 1.68, 38.81], [-8.37, 1.68, 36.92], [-10.06, 7.86, 36.77], [-8.37, 5.82, 34.48], [-10.04, 7.87, 34.29], [-8.35, 5.82, 32.43], [-8.28, 7.88, 32.34], [-10.02, 7.9, 30.5], [-1.66, 5.77, 30.46], [-10.06, 3.74, 53.65], [-1.63, 1.68, 53.52], [-10.06, 3.74, 51.62], [-10.06, 5.8, 51.68], [-8.38, 5.8, 49.74], [-10.06, 3.74, 49.58], [-8.37, 5.8, 47.28], [-10.06, 3.74, 47.13], [-8.37, 5.8, 45.23], [-8.37, 3.74, 45.23], [-10.06, 3.74, 43.33], [-8.37, 5.8, 43.18], [-10.06, 3.74, 40.86], [-1.63, 1.68, 40.71], [-10.06, 3.74, 38.81], [-10.06, 5.8, 38.81], [-8.37, 5.8, 36.92], [-10.06, 3.74, 36.77], [-8.36, 1.68, 34.46], [-10.07, 3.75, 34.29], [-8.35, 1.7, 32.41], [-8.4, 3.76, 32.4], [-10.07, 3.79, 30.48], [-1.66, 1.72, 30.42]], "relaxed_positions_A": [[-5.07, 2.52, 6.83], [-5.07, 2.3, 8.4], [-3.81, 0.96, 8.59], [-1.26, 0.95, 8.6], [-2.52, 3.68, 8.76], [-2.53, 5.26, 9.12], [-2.54, 1.07, 9.82], [-2.55, 7.72, 10.28], [-1.25, 5.26, 10.37], [-3.85, 5.24, 10.33], [-5.07, 6.59, 10.51], [-5.06, 1.47, 11.17], [-5.05, 6.76, 12.12], [-5.06, 1.72, 12.78], [-3.79, 3.01, 12.84], [-1.27, 3.02, 12.84], [-2.53, 0.5, 13.12], [-2.53, 7.13, 13.41], [-2.53, 3.01, 14.13], [-2.53, 4.62, 14.41], [-1.26, 7.11, 14.7], [-3.79, 7.11, 14.7], [-5.06, 5.82, 14.71], [-5.06, 2.7, 15.33], [-5.06, 5.54, 16.33], [-5.06, 2.42, 16.94], [-3.79, 1.13, 16.96], [-1.26, 1.13, 16.96], [-2.53, 3.62, 17.25], [-2.53, 5.24, 17.53], [-2.53, 1.11, 18.25], [-2.53, 7.74, 18.53], [-1.26, 5.25, 18.82], [-3.79, 5.25, 18.82], [-5.06, 6.54, 18.84], [-5.06, 1.42, 19.45], [-5.06, 6.83, 20.45], [-5.06, 1.7, 21.06], [-3.79, 2.99, 21.08], [-1.26, 2.99, 21.08], [-2.53, 0.5, 21.37], [-2.53, 7.13, 21.65], [-2.53, 3.01, 22.37], [-2.52, 4.59, 22.75], [-1.25, 7.1, 22.92], [-3.8, 7.11, 22.93], [-5.08, 5.83, 23.0], [-5.41, 2.84, 23.72], [-5.06, 5.57, 24.61], [-5.4, 2.56, 25.32], [-4.25, 1.22, 25.28], [-1.64, 1.2, 24.6], [-2.93, 3.44, 26.7], [-2.7, 4.93, 26.09], [-2.5, 1.05, 25.94], [-2.89, 7.53, 25.89], [-1.34, 5.39, 27.18], [-3.95, 5.64, 27.16], [-4.63, 7.25, 26.64], [-4.41, 8.21, 27.95], [-0.02, 2.52, 6.83], [-0.01, 2.3, 8.4], [-8.87, 0.96, 8.59], [-6.32, 0.95, 8.6], [-7.58, 3.68, 8.76], [-7.59, 5.26, 9.12], [-7.6, 1.07, 9.82], [-7.61, 7.72, 10.28], [-6.31, 5.26, 10.37], [-8.91, 5.24, 10.33], [-0.01, 6.59, 10.51], [-0.0, 1.47, 11.17], [-10.11, 6.76, 12.12], [-0.0, 1.72, 12.78], [-8.85, 3.01, 12.84], [-6.33, 3.02, 12.84], [-7.59, 0.5, 13.12], [-7.59, 7.13, 13.41], [-7.59, 3.01, 14.13], [-7.59, 4.62, 14.41], [-6.32, 7.11, 14.7], [-8.85, 7.11, 14.7], [0.0, 5.82, 14.71], [0.0, 2.7, 15.33], [0.0, 5.54, 16.33], [0.0, 2.42, 16.94], [-8.85, 1.13, 16.96], [-6.32, 1.13, 16.96], [-7.59, 3.62, 17.25], [-7.59, 5.24, 17.53], [-7.59, 1.11, 18.25], [-7.59, 7.74, 18.53], [-6.32, 5.25, 18.82], [-8.85, 5.25, 18.82], [0.0, 6.54, 18.84], [0.0, 1.42, 19.45], [0.0, 6.83, 20.45], [0.0, 1.7, 21.06], [-8.85, 2.99, 21.08], [-6.32, 2.99, 21.08], [-7.59, 0.5, 21.37], [-7.59, 7.13, 21.65], [-7.59, 3.01, 22.37], [-7.57, 4.63, 22.65], [-6.33, 7.13, 22.95], [-8.86, 7.13, 22.94], [-10.1, 5.84, 22.92], [-9.64, 2.82, 23.6], [-10.14, 5.56, 24.54], [-9.68, 3.33, 25.21], [-9.36, 1.64, 26.16], [-6.77, 1.42, 25.55], [-7.56, 4.16, 27.79], [-7.55, 5.58, 26.94], [-7.88, 1.65, 27.07], [-7.95, 0.14, 27.68], [-6.32, 6.35, 27.77], [-9.18, 6.09, 27.78], [-0.35, 6.91, 26.86], [-0.92, 7.95, 27.97], [-2.8, 8.2, 53.24], [-4.49, 6.13, 53.11], [-2.8, 8.2, 51.21], [-2.81, 2.01, 51.27], [-1.12, 2.01, 49.33], [-2.8, 8.2, 49.17], [-1.12, 2.01, 46.87], [-2.8, 8.2, 46.72], [-1.11, 2.01, 44.82], [-1.12, 8.2, 44.82], [-2.8, 8.2, 42.92], [-1.12, 2.01, 42.77], [-2.8, 8.2, 40.45], [-4.49, 6.14, 40.3], [-2.8, 8.2, 38.4], [-2.8, 2.01, 38.4], [-1.12, 2.01, 36.51], [-2.8, 8.2, 36.36], [-1.12, 6.14, 34.08], [-2.8, 8.2, 33.86], [-1.12, 6.12, 32.04], [-1.09, 8.19, 31.95], [-2.76, 8.18, 29.95], [-4.44, 6.09, 30.09], [-2.8, 4.08, 53.24], [-4.49, 2.01, 53.11], [-2.8, 4.07, 51.21], [-2.81, 6.14, 51.27], [-1.12, 6.14, 49.33], [-2.8, 4.07, 49.17], [-1.12, 6.14, 46.87], [-2.8, 4.08, 46.72], [-1.11, 6.14, 44.82], [-1.12, 4.08, 44.82], [-2.8, 4.08, 42.92], [-1.12, 6.14, 42.77], [-2.8, 4.08, 40.45], [-4.49, 2.01, 40.3], [-2.8, 4.08, 38.4], [-2.8, 6.14, 38.4], [-1.12, 6.14, 36.51], [-2.8, 4.08, 36.36], [-1.12, 2.01, 34.05], [-2.8, 4.07, 33.89], [-1.11, 2.02, 32.0], [-1.11, 4.07, 31.98], [-2.79, 4.07, 30.0], [-4.49, 2.07, 30.04], [-6.18, 8.2, 53.24], [-7.87, 6.13, 53.11], [-6.18, 8.2, 51.21], [-6.18, 2.01, 51.27], [-4.5, 2.01, 49.33], [-6.18, 8.2, 49.17], [-4.49, 2.01, 46.87], [-6.17, 8.2, 46.72], [-4.49, 2.01, 44.82], [-4.49, 8.2, 44.82], [-6.17, 8.2, 42.92], [-4.49, 2.01, 42.77], [-6.17, 8.2, 40.45], [-7.86, 6.14, 40.3], [-6.17, 8.2, 38.4], [-6.18, 2.01, 38.4], [-4.49, 2.01, 36.51], [-6.17, 8.2, 36.36], [-4.49, 6.15, 34.08], [-6.16, 8.21, 33.87], [-4.47, 6.13, 32.04], [-4.47, 8.2, 31.92], [-6.15, 8.12, 29.91], [-7.85, 6.15, 30.14], [-6.18, 4.08, 53.24], [-7.87, 2.01, 53.11], [-6.18, 4.07, 51.21], [-6.18, 6.14, 51.27], [-4.5, 6.14, 49.33], [-6.18, 4.07, 49.17], [-4.49, 6.14, 46.87], [-6.17, 4.08, 46.72], [-4.49, 6.14, 44.82], [-4.49, 4.08, 44.82], [-6.17, 4.08, 42.92], [-4.49, 6.14, 42.77], [-6.17, 4.08, 40.45], [-7.86, 2.01, 40.3], [-6.17, 4.08, 38.4], [-6.18, 6.14, 38.4], [-4.49, 6.14, 36.51], [-6.17, 4.08, 36.36], [-4.49, 2.0, 34.05], [-6.17, 4.07, 33.88], [-4.49, 2.02, 32.0], [-4.46, 4.08, 32.0], [-6.17, 4.12, 30.02], [-7.85, 2.03, 30.02], [-9.55, 8.2, 53.24], [-1.12, 6.13, 53.11], [-9.55, 8.2, 51.21], [-9.55, 2.01, 51.27], [-7.87, 2.01, 49.33], [-9.55, 8.2, 49.17], [-7.86, 2.01, 46.87], [-9.55, 8.2, 46.72], [-7.86, 2.01, 44.82], [-7.86, 8.2, 44.82], [-9.55, 8.2, 42.92], [-7.86, 2.01, 42.77], [-9.55, 8.2, 40.45], [-1.12, 6.14, 40.3], [-9.55, 8.2, 38.4], [-9.55, 2.01, 38.4], [-7.86, 2.01, 36.51], [-9.55, 8.2, 36.36], [-7.86, 6.13, 34.1], [-9.54, 8.21, 33.88], [-7.86, 6.15, 32.07], [-7.83, 8.21, 31.99], [-9.5, 8.2, 30.02], [-1.12, 6.08, 30.1], [-9.55, 4.08, 53.24], [-1.12, 2.01, 53.11], [-9.55, 4.07, 51.21], [-9.55, 6.14, 51.27], [-7.87, 6.14, 49.33], [-9.55, 4.07, 49.17], [-7.86, 6.14, 46.87], [-9.55, 4.08, 46.72], [-7.86, 6.14, 44.82], [-7.86, 4.08, 44.82], [-9.55, 4.08, 42.92], [-7.86, 6.14, 42.77], [-9.55, 4.08, 40.45], [-1.12, 2.01, 40.3], [-9.55, 4.08, 38.4], [-9.55, 6.14, 38.4], [-7.86, 6.14, 36.51], [-9.55, 4.08, 36.36], [-7.86, 2.02, 34.06], [-9.55, 4.07, 33.88], [-7.85, 2.02, 32.01], [-7.86, 4.08, 31.96], [-9.51, 4.13, 29.99], [-1.1, 2.06, 30.03]], "largest_force_eV_per_A": 0.055}, "notes_on_the_results": {"warnings": ["The joined cell has next to no gap in r²SCAN, so the offsets depend on how the states there are filled.", "The joined cell has rearranged, moving an atom of O in SeO₂ by 2.4 Å, and another search could end elsewhere.", "Relaxation hadn't settled in the joined cell (0.06 eV/Å)."]}, "run_times": ["structure search with the learned potential PET-MAD and D3 (264 atoms): 914 s on 16 vCPUs (AMD EPYC).", "r²SCAN+rVV10 potentials and edges of a bulk crystal in our DFT code, 2 runs (6 to 24 atoms): 5 to 6 s each on 16 vCPUs (AMD EPYC).", "HSE06 band edges of a bulk crystal in our DFT code, 2 runs (6 to 24 atoms): 12 to 14 s each on 16 vCPUs (AMD EPYC).", "r²SCAN+rVV10 relaxation of a slab in our DFT code, 5 runs (120 to 264 atoms): 215 to 3,911 s each on 16 vCPUs (AMD EPYC, Intel Xeon).", "r²SCAN+rVV10 single point of a slab in our DFT code, 3 runs (120 to 264 atoms): 135 to 760 s each on 16 vCPUs (Intel Xeon)."]}